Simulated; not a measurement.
{"reaction": "Ti(CH3)2Cp2 + HI → Ti(CH3)Cp2I + CH4", "what": "Protolysis in the gas: the I of HI takes the place of CH3 on Ti, and that leaves with its H.", "abbreviations": {"Cp": "cyclopentadienyl, C5H5"}, "about": "One reaction of two uncharged molecules in the gas. The first is a precursor for atomic layer or chemical vapour deposition, a fragment of one or the product of its earlier exchanges, and the other a co-reactant, etchant, by-product or radical that it may meet. Such reactions run where doses overlap, and are only analogues of those on a surface. The reaction was listed by rule, so the same pair may react faster in another way, and its molecules may never have been made. Each is taken as a monomer, though some, such as BH3 and many of Al's, dimerise. Formulas show which atoms are joined, and no multiple bonds.", "method": {"program": "PySCF 2.15.1, in Gaussian basis sets with density fitting. Elements beyond Kr have scalar-relativistic core potentials, and lighter ones no relativity.", "search": "The learned potential OrbMol-v2 searched each molecule's shapes, conformers and spins. It sought the path from random guesses with the bonds half made, and by drawing the free molecules together, and followed each saddle down on both sides. Isomers of one complex are taken to interconvert freely.", "structures": "The lowest few forms of each molecule and the lowest path's saddles were relaxed in ωB97X-D3(BJ), in def2-TZVP with def2-SVP on C and H. So were that path's intermediates, and the reactants' complex and the deepest one where the potential binds them by over 34 kJ/mol, in one whole spin. That functional also gave the harmonic vibrations (by finite differences), the dipoles, the Mayer bond orders and the Hirshfeld charges, whose free atoms are spherical, spin-restricted Hartree–Fock ones.", "energies": "Single points on those structures in def2-TZVPD, with no counterpoise correction. ωB97M-V is the main method, and each molecule has the spin that is lowest in it. Open shells are unrestricted, and so is a singlet saddle, pair's complex or molecule with a partly filled d shell, where ωB97X-D3(BJ) finds that lower. Those states were tested for stability only in that functional, from which the others start. The d⁰ molecules of Cr, Ru and Os were tested too, unless a doubt says otherwise, but are taken as open shells only where all four functionals prefer that by 8 kJ/mol or more, since exact exchange favours it. Other singlet molecules are restricted and untested. r²SCAN has no exact exchange, and usually puts barriers too low. Spin–orbit coupling is left out, but for the levels of free O, OH and halogen atoms, which are from separate first-order PBE0 runs in our DFT code.", "thermal_terms": "Ideal gases at 1 bar, of rigid rotors with unscaled harmonic vibrations, each in one conformer. The entropy of modes under about 100 cm⁻¹ is damped by Grimme's formula. All the methods share these terms.", "rates": "Transition-state theory from the free reactants over each saddle, with Eckart's tunnelling. That is in series with their meeting, as hard spheres 5 Å across, and with the products' parting, by detailed balance with such a meeting (or for a single product, with its falling apart at kT/h). They're forward rates, in the limit of high pressure, with any complex in a steady state. An error of 10 kJ/mol changes one eightfold at 300 °C. The shared entropies' error can be tenfold too, and isn't in the spread."}, "known_errors": ["Against measurements on small molecules, ωB97M-V missed three of our five marks. Its reaction enthalpies are off by 7 kJ/mol on average (8%) in 27 cases with no transition metal, which passed, and by 20 (24%) in 14 with one, which missed. Its 16 rates of abstraction are off threefold on average, which passed. Its 12 other rates are off twentyfold, and their changes between like cases by 106%, which missed. The worst are its only two of transition metals: Ti(NMe2)4 with NH3 is ten million times too slow, for no known reason, and Fe(CO)4 with H2, which changes spin, 20,000 times too fast. Its 20 activation energies are off by 7 kJ/mol (42%), which missed. In that order CCSD(T), which lacks that Ti case, is off by 6%, 16%, elevenfold, eightfold and 21%. Four more cases have no calculated rate. Nearly all the rates are of silanes and germanes, and none is of Mo, W, Ru, Rh or Ir, nor of an exchange between centres, a silylation, an addition to an oxo or a transfer of O.", "In 47 random cases with a rate, most of them small, a separate search from other random starts gave one over ten times higher in 1 (2%), by 300,000 times, and over ten times lower in 2.", "DFT refines only the potential's lowest saddle for a stage, unless that fails. "], "molecules": {"Ti(CH3)2Cp2": {"spin": "singlet", "reacting_bonds": ["Ti–C 2.14 Å, order 1.11"], "dipole_D": 1.65, "symmetry_number": 2}, "HI": {"spin": "singlet", "reacting_bonds": ["H–I 1.61 Å, order 0.99"], "dipole_D": 0.51, "symmetry_number": 1}, "Ti(CH3)Cp2I": {"spin": "singlet", "reacting_bonds": ["Ti–I 2.69 Å, order 1.02"], "dipole_D": 4.71, "symmetry_number": 1}, "CH4": {"spin": "singlet", "reacting_bonds": ["H–C 1.10 Å, order 1.00"], "dipole_D": 0.0, "symmetry_number": 12}}, "reaction_enthalpy_at_298_K_kJ_mol": {"ωB97M-V": -181.1, "PW6B95-D3(BJ)": -196.1, "PBE0-D3(BJ)": -192.5, "r²SCAN-D4": -188.0, "range": "15.0 kJ/mol, 8% of their mean size", "signs": "agree"}, "of_which_zero_point_kJ_mol": 13.8, "ωB97M-V_reaction_free_energy_at_1_bar_kJ_mol": {"100 °C": -179.2, "200 °C": -178.2, "300 °C": -176.8, "400 °C": -175.3}, "paths": [{"whole_spin": "singlet", "tries": 240, "path": "The lowest found. A lower one may exist.", "stages": [{"saddle_between": "the reactants' complex and an intermediate that of the reacting bonds has only the old Ti–C and the new H–C, by descents on the potential, whose saddle is like this one", "imaginary_mode_cm-1": "813i", "enthalpy_over_the_free_reactants_at_298_K_kJ_mol": {"ωB97M-V": 12.2, "PW6B95-D3(BJ)": -3.6, "PBE0-D3(BJ)": -10.5, "r²SCAN-D4": -10.3, "range": "22.7 kJ/mol, 248% of their mean size", "signs": "differ"}, "of_which_zero_point_kJ_mol": 5.5, "entropy_at_298_K_J_mol_K": -165.8, "parting": ["Ti–C 2.21 Å, order 0.89", "H–I 1.80 Å, order 0.68"], "forming": ["Ti–I 4.07 Å, order 0.12", "H–C 1.58 Å, order 0.23"], "charge_on_the_first_reactants_atoms_e": 0.18, "structure_Å": "Ti 0.00 0.00 0.00; C 0.59 -0.07 2.13; H 0.49 -0.94 2.78; H 1.19 0.70 2.64; H -0.44 0.37 2.05; C -1.97 0.87 0.37; H -1.87 1.84 0.87; H -2.57 0.21 1.02; H -2.53 1.03 -0.56; C 0.71 1.14 -1.93; H 0.45 0.79 -2.92; C -0.01 2.07 -1.16; H -0.95 2.55 -1.45; C 0.69 2.27 0.06; H 0.37 2.91 0.88; C 1.86 1.48 0.02; H 2.62 1.41 0.80; C 1.87 0.76 -1.19; H 2.64 0.06 -1.50; C 0.69 -2.03 -0.94; H 1.71 -2.16 -1.29; C 0.23 -2.34 0.36; H 0.85 -2.72 1.17; C -1.15 -2.03 0.43; H -1.78 -2.11 1.31; C -1.56 -1.58 -0.85; H -2.57 -1.27 -1.13; C -0.43 -1.57 -1.69; H -0.42 -1.29 -2.74; I 3.55 -1.39 1.44; H 1.90 -0.68 1.49"}, {"saddle_between": "an intermediate that of the reacting bonds has only the old Ti–C and the new H–C and the products' complex, by descents on the potential, whose saddle is like this one", "imaginary_mode_cm-1": "114i", "enthalpy_over_the_free_reactants_at_298_K_kJ_mol": {"ωB97M-V": -39.7, "PW6B95-D3(BJ)": -62.8, "PBE0-D3(BJ)": -57.0, "r²SCAN-D4": -54.9, "range": "23.1 kJ/mol, 43% of their mean size", "signs": "agree"}, "of_which_zero_point_kJ_mol": 19.9, "entropy_at_298_K_J_mol_K": -139.7, "parting": ["Ti–C 2.75 Å, order 0.32", "H–I 2.64 Å, order 0.12"], "forming": ["Ti–I 3.73 Å, order 0.38", "H–C 1.11 Å, order 0.83"], "other_bonds_between_the_two": ["Ti–H 2.28 Å, order 0.13"], "charge_on_the_first_reactants_atoms_e": 0.49, "structure_Å": "Ti 0.00 0.00 0.00; C -1.95 0.89 0.45; H -2.59 0.20 1.02; H -1.83 1.82 1.03; H -2.50 1.15 -0.47; C 0.08 0.04 2.75; H 0.03 -0.77 3.48; H 0.36 0.98 3.23; H -0.91 0.15 2.29; C 1.82 1.50 0.13; H 2.55 1.36 0.93; C 1.86 0.82 -1.11; H 2.64 0.13 -1.42; C 0.72 1.22 -1.86; H 0.48 0.93 -2.88; C -0.04 2.11 -1.07; H -0.97 2.59 -1.35; C 0.64 2.26 0.17; H 0.30 2.87 1.01; C 0.60 -1.99 -1.02; H 1.64 -2.13 -1.33; C 0.08 -2.34 0.25; H 0.68 -2.75 1.06; C -1.27 -1.96 0.29; H -1.94 -2.07 1.14; C -1.62 -1.41 -0.98; H -2.60 -1.04 -1.27; C -0.46 -1.44 -1.79; H -0.41 -1.12 -2.82; I 3.19 -1.39 1.35; H 0.91 -0.26 2.07"}], "lowest_complexes_found": [{"what": "an intermediate that of the reacting bonds has only the old Ti–C and the new H–C", "enthalpy_over_the_free_reactants_at_298_K_kJ_mol": {"ωB97M-V": -40.9, "PW6B95-D3(BJ)": -54.7, "PBE0-D3(BJ)": -51.7, "r²SCAN-D4": -46.6, "range": "13.8 kJ/mol, 28% of their mean size", "signs": "agree"}, "entropy_at_298_K_J_mol_K": -148.1, "parting": ["Ti–C 2.53 Å, order 0.43", "H–I 2.69 Å, order 0.15"], "forming": ["Ti–I 4.13 Å, order 0.21", "H–C 1.12 Å, order 0.81"], "other_bonds_between_the_two": ["Ti–H 2.25 Å, order 0.12"], "charge_on_the_first_reactants_atoms_e": 0.58}]}], "rates": {"°C": [100, 200, 300, 400], "log10_rate_constant_cm3_per_molecule_and_s": {"ωB97M-V": [-16.7, -16.2, -15.9, -15.7], "PW6B95-D3(BJ)": [-14.6, -14.6, -14.6, -14.5], "PBE0-D3(BJ)": [-13.6, -13.8, -13.9, -14.0], "r²SCAN-D4": [-13.7, -13.8, -13.9, -14.0], "range": [3.1, 2.4, 2.0, 1.7]}, "ωB97M-V_log10_chance_per_collision": [-7.0, -6.7, -6.4, -6.2], "ωB97M-V_limited_at_300_°C_by": "a saddle", "ωB97M-V_tunnelling_factor_at_the_highest_saddle": [1.5, 1.3, 1.2, 1.1]}, "run_times": ["search over shapes, conformers and spins, with the learned potential OrbMol-v2, 2 runs (26 to 29 atoms): 190 to 191 s each on 16 vCPUs (AMD EPYC).", "ωB97X-D3(BJ) relaxations and vibrations, and single points in four functionals, in PySCF (29 atoms): 4,002 s on 8 vCPUs (AMD EPYC).", "search over shapes, conformers and spins, with the learned potential OrbMol-v2, 2 runs (2 to 5 atoms): 7 to 9 s each on 4 vCPUs (Intel Xeon).", "ωB97X-D3(BJ) relaxations and vibrations, and single points in four functionals, in PySCF, 2 runs (2 to 5 atoms): 11 to 15 s each on 4 vCPUs (AMD EPYC).", "ωB97X-D3(BJ) relaxations and vibrations, and single points in four functionals, in PySCF (26 atoms): 2,936 s on 16 vCPUs (AMD EPYC).", "search for a reaction's path, with the learned potential OrbMol-v2, 2 runs (31 atoms): 2,208 to 2,486 s each on 16 vCPUs (AMD EPYC).", "ωB97X-D3(BJ) saddle search and vibrations, and single points in four functionals, in PySCF, 2 runs (31 atoms): 2,982 to 3,738 s each on 16 vCPUs (AMD EPYC).", "ωB97X-D3(BJ) relaxation of a complex, its vibrations, and single points in four functionals, in PySCF (31 atoms): 5,055 s on 16 vCPUs (AMD EPYC)."]}